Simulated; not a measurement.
{"reaction": "Cu(hfac) + SiH4 → CuH(SiH3)(hfac)", "what": "Oxidative addition in the gas: the metal inserts into the Si–H bond of SiH4.", "abbreviations": {"hfac": "hexafluoroacetylacetonate, C5HO2F6"}, "about": "One reaction of two uncharged molecules in the gas. The first is a precursor for atomic layer or chemical vapour deposition, a fragment of one or the product of its earlier exchanges, and the other a co-reactant, etchant, by-product or radical that it may meet. Such reactions run where doses overlap, and are only analogues of those on a surface. The reaction was listed by rule, so the same pair may react faster in another way, and its molecules may never have been made. Each is taken as a monomer, though some, such as BH3 and many of Al's, dimerise. Formulas show which atoms are joined, and no multiple bonds.", "method": {"program": "PySCF 2.15.1, in Gaussian basis sets with density fitting. Elements beyond Kr have scalar-relativistic core potentials, and lighter ones no relativity.", "search": "The learned potential OrbMol-v2 searched each molecule's shapes, conformers and spins. It sought the path from random guesses with the bonds half made, and by drawing the free molecules together, and followed each saddle down on both sides. Isomers of one complex are taken to interconvert freely.", "structures": "The lowest few forms of each molecule and the lowest path's saddles were relaxed in ωB97X-D3(BJ), in def2-TZVP with def2-SVP on C and H. So were that path's intermediates, and the reactants' complex and the deepest one where the potential binds them by over 34 kJ/mol, in one whole spin. That functional also gave the harmonic vibrations (by finite differences), the dipoles, the Mayer bond orders and the Hirshfeld charges, whose free atoms are spherical, spin-restricted Hartree–Fock ones.", "energies": "Single points on those structures in def2-TZVPD, with no counterpoise correction. ωB97M-V is the main method, and each molecule has the spin that is lowest in it. Open shells are unrestricted, and so is a singlet saddle, pair's complex or molecule with a partly filled d shell, where ωB97X-D3(BJ) finds that lower. Those states were tested for stability only in that functional, from which the others start. The d⁰ molecules of Cr, Ru and Os were tested too, unless a doubt says otherwise, but are taken as open shells only where all four functionals prefer that by 8 kJ/mol or more, since exact exchange favours it. Other singlet molecules are restricted and untested. r²SCAN has no exact exchange, and usually puts barriers too low. Spin–orbit coupling is left out, but for the levels of free O, OH and halogen atoms, which are from separate first-order PBE0 runs in our DFT code.", "thermal_terms": "Ideal gases at 1 bar, of rigid rotors with unscaled harmonic vibrations, each in one conformer. The entropy of modes under about 100 cm⁻¹ is damped by Grimme's formula. All the methods share these terms."}, "known_errors": ["Against measurements on small molecules, ωB97M-V missed three of our five marks. Its reaction enthalpies are off by 7 kJ/mol on average (8%) in 27 cases with no transition metal, which passed, and by 20 (24%) in 14 with one, which missed. Its 16 rates of abstraction are off threefold on average, which passed. Its 12 other rates are off twentyfold, and their changes between like cases by 106%, which missed. The worst are its only two of transition metals: Ti(NMe2)4 with NH3 is ten million times too slow, for no known reason, and Fe(CO)4 with H2, which changes spin, 20,000 times too fast. Its 20 activation energies are off by 7 kJ/mol (42%), which missed. In that order CCSD(T), which lacks that Ti case, is off by 6%, 16%, elevenfold, eightfold and 21%. Four more cases have no calculated rate. Nearly all the rates are of silanes and germanes, and none is of Mo, W, Ru, Rh or Ir, nor of an exchange between centres, a silylation, an addition to an oxo or a transfer of O.", "In 47 random cases with a rate, most of them small, a separate search from other random starts gave one over ten times higher in 1 (2%), by 300,000 times, and over ten times lower in 2.", "DFT refines only the potential's lowest saddle for a stage, unless that fails. "], "caution": "Some of these results are doubtful; see the notes after them.", "molecules": {"Cu(hfac)": {"spin": "singlet", "charges_e": ["Cu +0.47"], "dipole_D": 3.05, "symmetry_number": 2}, "SiH4": {"spin": "singlet", "reacting_bonds": ["Si–H 1.48 Å, order 0.96"], "charges_e": ["Si +0.29"], "dipole_D": 0.0, "symmetry_number": 12}, "CuH(SiH3)(hfac)": {"spin": "triplet", "reacting_bonds": ["Cu–Si 2.49 Å, order 0.46", "Cu–H 1.54 Å, order 0.81"], "charges_e": ["Cu +0.50"], "dipole_D": 2.6, "symmetry_number": 1}}, "the_parted_bond_in_the_product": "Si–H 2.58 Å, order 0.05", "reaction_enthalpy_at_298_K_kJ_mol": {"ωB97M-V": 214.8, "PW6B95-D3(BJ)": 201.9, "PBE0-D3(BJ)": 181.4, "r²SCAN-D4": 136.6, "range": "78.2 kJ/mol, 43% of their mean size", "signs": "agree"}, "of_which_zero_point_kJ_mol": -2.4, "reaction_entropy_at_298_K_J_mol_K": -105.8, "ωB97M-V_reaction_free_energy_at_1_bar_kJ_mol": {"100 °C": 254.9, "200 °C": 266.1, "300 °C": 277.1, "400 °C": 287.9}, "paths": [{"whole_spin": "singlet", "tries": 264, "path": "None was found, which doesn't show that the reaction is slow."}, {"whole_spin": "triplet", "tries": 264, "path": "None was found, which doesn't show that the reaction is slow."}], "doubts": ["Some of these results are doubtful; see the notes after them."], "notes_on_the_results": {"caution": ["No singlet minimum was found for CuH(SiH3)(hfac). In ωB97X-D3(BJ) every such start rearranged, the best to a form at least 306 kJ/mol lower, in which a new H–Si bond has formed. So the values below are for a high-lying triplet, and not for what the pair would really form."], "doubts": ["In ωB97X-D3(BJ) CuH(SiH3)(hfac) has a singlet form at least 306 kJ/mol lower, in which a new H–Si bond has formed, so it may not last.", "In the product an atom bridges the metal and a Si (Si–H 1.54 Å, order 0.68), which its formula doesn't show."]}, "run_times": ["search over shapes, conformers and spins, with the learned potential OrbMol-v2, 3 runs (5 to 20 atoms): 13 to 129 s each on 4 vCPUs (AMD EPYC, Intel Xeon).", "ωB97X-D3(BJ) relaxations and vibrations, and single points in four functionals, in PySCF, 2 runs (15 to 20 atoms): 1,725 to 18,062 s each on 16 vCPUs (AMD EPYC).", "ωB97X-D3(BJ) relaxations and vibrations, and single points in four functionals, in PySCF (5 atoms): 24 s on 4 vCPUs (AMD EPYC).", "search for a reaction's path, with the learned potential OrbMol-v2, 4 runs (20 atoms): 462 to 1,260 s each on 16 vCPUs (AMD EPYC, Intel Xeon)."]}